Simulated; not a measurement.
{"film": "amorphous In–Ga–Zn oxide (In:Ga:Zn = 1:4:1)", "defect": "an oxygen vacancy", "series": "Oxygen vacancies in amorphous In–Ga–Zn oxide (In:Ga:Zn = 1:4:1), from site to site", "method": "Plane-wave PAW DFT in our DFT code, at the one k-point (¼, ¼, ¼) and at the film's own fixed lattice. r²SCAN found the structures, with the middle of a smooth cutoff at 330 eV in the searches and then at 540 eV. HSE06, DD-PBE0 and HISS are single points at those structures, at 510 eV. DD-PBE0 has 1/ε∞ = 0.294 of exact exchange, by the film's calculated ε∞, and HISS is a double range-separated hybrid. An even number of electrons was relaxed without spin, and then tested for a lower magnetic state in r²SCAN, but in the hybrids only at saddles with a narrow gap. \"HSE06, relaxed\" is no single point, but has each structure converged again in HSE06. At each charge DFT relaxed starting structures about the site, and for a full shell that stayed there a learned potential proposed more. The lowest form at the site was taken, which needn't be the lowest in the cell. Where hops were searched, it then settled, step by step, into any lower minimum that it reaches with its electrons kept, either over less than 0.2 eV or, if that minimum is no hop away, by a way no higher than its lowest hop. Values are for the settled form unless they say otherwise. A vacancy lies at that O site of the perfect film which is left over when all O are matched to those by the least movement, so it can move while trapped electrons stay on some of the same metals. An ionised one often settles at another site, and its main level then includes that move. Annealing, which wasn't done, would let an ionised one find lower sites and the glass close up further about it, and so raise its levels. A hop moves an O or H by over 1.5 Å to another site, or changes what an H is bonded to. It keeps any trapped electrons at every minimum and saddle on its way, and in r²SCAN has a barrier back of at least 0.15 eV. Its barrier is r²SCAN's highest saddle over the start, with no zero-point energy or correction for images. Where it has several, those within 0.1 eV of that one were tested too, and some lower ones, as where its prefactor is large. Its rate adds the waiting time over any of them that lengthens the wait by a quarter or more in some method. An untested one may still be the slowest. A rate is along that one way, and counts no time in any minimum but the start. A hop's end may fall further. A single hop may be undone, so these aren't the activation energies of diffusion. Climbing-image nudged elastic bands (NEBs) ran towards the likeliest neighbouring minima. A saddle was sought at each hump, and any that converged was relaxed down both sides, until saddles, or NEBs with no hump, joined the two ends, or a few rounds had run. The lowest hops found are given, with each sort of end in turn. Rates are from harmonic transition-state theory with quantum modes and no thermal expansion, times Skodje and Truhlar's tunnelling factor for a parabolic barrier. A prefactor is one saddle's rate divided by exp(−barrier/kT), so it includes the zero-point energy, which the barrier leaves out. Every method's rate has r²SCAN's prefactor, in which any other mode within 15 cm⁻¹ of zero counts as 15. The modes are the whole cell's, at the lower cutoff. Structures and charges are r²SCAN's. In, Ga and Zn count as bonded to O within 2.65, 2.35 and 2.5 Å, and to H within 2.45, 2.2 and 2.25. A bond to O is broken or made if it passes that by 0.15 Å on both sides. Coordinates are in Å from the O, the vacant site, the H or the middle of two H.", "film's_making": "The film is modelled by 8 cubic, periodic and stoichiometric cells of 174 atoms, with no surface and no hydrogen of their own. A learned potential cooled each from a melt, at 10 K/ps from 1,900 to 700 K, at no pressure. r²SCAN relaxed the cells to zero pressure, though a cube keeps a shear stress of about 1 GPa, and aged them: it put a vacancy (neutral, and +2) or a proton at each O, or a hydride beside each metal atom, relaxed, undid that and relaxed again, and kept any form that was over 0.04 eV lower with no O–O or metal–metal bond. A wider search can still find lower ones. A sputtered or ALD film isn't made so, and its structure may differ.", "known_errors": "At 34 sites r²SCAN's search was repeated with twice the effort and another seed. Of their 50 lowest barriers, 37 stayed within 0.05 eV. The rest moved by a median of 24%, and three several-fold, mostly as the defect began in another form. At the full cutoff and with opposite finite differences, 12 hops' r²SCAN prefactors moved by 0.08 of a decade (root mean square; 20%), but the harmonic approximation itself wasn't tested. Converged again in cells eight times as large, in r²SCAN at the lower cutoff, 61 barriers moved by 0.10 eV (root mean square; 12% of their mean), and most where the defect rearranges the film widely. Nine more had saddles whose filled level lay over r²SCAN's conduction edge or within 0.3 eV of it, and at least four of those ionised. Even with their electrons kept at the defect, the nine fell by 25% on average (17% in HSE06 at those structures), and two by over 75%. At the same structures, 31 r²SCAN barriers differed in VASP by 0.05 eV (root mean square; 6%). Against the RPA at the same structures, 36 barriers of defects with H were on average 12% lower in r²SCAN, and 7 to 8% in HSE06 and DD-PBE0, while HISS's scattered by 12%. For 24 of bare vacancies, the root mean square difference was 5% in HSE06 and DD-PBE0, 10% in r²SCAN and 14% in HISS. ", "lab_check": "We found no measured barrier or rate that is known to be this defect's, so these values are unchecked. Models of films' anneals and transistors' drift that were built on like calculations have missed their tests against measurements.", "cell": {"atoms": "In12 Ga48 Zn12 O102", "side_Å": 12.82, "film's_density_g/cm³": 5.53}, "site": "cell 2, site 164 (Ga3), an O that was chosen at random, apart from its cell's others", "charges": [{"charge": "+2", "start": {"vacant_O_site_in_the_perfect_film,_which_isn't_the_chosen_one": {"its_metals_(and_how_many_O_each_has)": "Ga at 1.93 Å (5 O), In at 2.11 Å (6 O), In at 2.27 Å (6 O)", "Bader_charge_e": -1.3, "electron's_potential_energy_over_the_mean_at_O_eV": 1.07}}, "search": "24 relaxations at neighbouring places, 50 NEBs and 53 saddles", "hops": [{"hop": "the vacancy moves", "saddles_on_the_way": 3, "film's_change": {"furthest_move": "O by 1.99 Å", "move_over_0.5_Å": "5 O and 2 Ga", "bonds_broken": "4 Ga–O and 1 Zn–O", "bonds_made": "4 Ga–O and 2 Zn–O"}, "saddle": {"its_unstable_mode_moves_most": "O", "moving_O's_metals": "Ga at 1.79 Å (4 O), In at 1.98 Å (5 O)", "atoms_within_3.5_Å_of_the_moving_O_xyz": "O 0.00 0.00 0.00; Ga 0.64 0.43 1.62; In -0.14 1.16 -1.60; O 2.30 -0.55 1.59; O -1.03 2.69 0.05; O -0.52 -0.04 2.97; O 0.51 -2.91 1.24; O 1.09 2.14 2.22; O 0.48 -0.08 -3.25; Zn 3.30 0.06 -0.02; Ga -2.70 2.12 0.44", "imaginary_wavenumber_cm⁻¹": 52}, "end": {"metals_about_the_emptied_site": "Ga3"}, "end_over_the_start_eV": {"r²SCAN": 0.61, "HSE06": 0.69, "DD-PBE0": 0.75, "HISS": 0.9, "HSE06, relaxed": 0.68}, "barrier_eV": {"r²SCAN": 0.78, "HSE06": 0.84, "DD-PBE0": 0.9, "HISS": 1.01, "HSE06, relaxed": 0.84}, "barrier's_range_across_methods": {"eV": 0.24, "percent_of_their_mean": 27}, "zero-point_change_eV": -0.06, "rates": {"100 °C": {"prefactor_THz": 69.0, "log10_of_the_rate_per_second": {"r²SCAN": 3.4, "HSE06": 2.5, "DD-PBE0": 1.7, "HISS": 0.1, "HSE06, relaxed": 2.5}, "range_in_decades": 3.2}, "250 °C": {"prefactor_THz": 54.0, "log10_of_the_rate_per_second": {"r²SCAN": 6.3, "HSE06": 5.6, "DD-PBE0": 5.1, "HISS": 4.0, "HSE06, relaxed": 5.6}, "range_in_decades": 2.3}, "400 °C": {"prefactor_THz": 49.0, "log10_of_the_rate_per_second": {"r²SCAN": 7.9, "HSE06": 7.4, "DD-PBE0": 7.0, "HISS": 6.1, "HSE06, relaxed": 7.4}, "range_in_decades": 1.8}}}, {"hop": "the vacancy moves", "saddles_on_the_way": 1, "film's_change": {"furthest_move": "O by 2.21 Å", "move_over_0.5_Å": "3 O and 1 In", "bonds_broken": "3 Ga–O", "bonds_made": "2 In–O"}, "saddle": {"its_unstable_mode_moves_most": "O", "moving_O's_metals": "Ga at 1.83 Å (4 O), In at 2.36 Å (6 O)", "atoms_within_3.5_Å_of_the_moving_O_xyz": "O 0.00 0.00 0.00; Ga 0.17 1.12 1.44; In -0.78 -1.81 1.30; Ga -2.38 0.43 -0.92; In 2.53 0.43 -0.74; O -2.27 -1.39 -0.40; O -0.40 -0.14 2.69; O 1.21 1.67 -1.93; O 2.02 1.54 1.33; O -0.17 -3.09 -0.23; O -2.66 1.73 0.37; In -1.04 -2.31 -1.97; Zn -0.03 0.83 -3.18; O -0.59 2.74 1.94; O -2.04 0.52 -2.75", "imaginary_wavenumber_cm⁻¹": 146}, "end": {"metals_about_the_emptied_site": "Ga4"}, "end_over_the_start_eV": {"r²SCAN": 0.58, "HSE06": 0.65, "DD-PBE0": 0.68, "HISS": 0.68, "HSE06, relaxed": 0.65}, "barrier_eV": {"r²SCAN": 0.81, "HSE06": 0.92, "DD-PBE0": 0.97, "HISS": 1.04, "HSE06, relaxed": 0.91}, "barrier's_range_across_methods": {"eV": 0.23, "percent_of_their_mean": 25}, "zero-point_change_eV": -0.05, "rates": {"100 °C": {"prefactor_THz": 89.0, "log10_of_the_rate_per_second": {"r²SCAN": 3.1, "HSE06": 1.6, "DD-PBE0": 0.9, "HISS": -0.1, "HSE06, relaxed": 1.7}, "range_in_decades": 3.1}, "250 °C": {"prefactor_THz": 78.0, "log10_of_the_rate_per_second": {"r²SCAN": 6.1, "HSE06": 5.1, "DD-PBE0": 4.6, "HISS": 3.9, "HSE06, relaxed": 5.1}, "range_in_decades": 2.2}, "400 °C": {"prefactor_THz": 73.0, "log10_of_the_rate_per_second": {"r²SCAN": 7.8, "HSE06": 7.0, "DD-PBE0": 6.6, "HISS": 6.1, "HSE06, relaxed": 7.0}, "range_in_decades": 1.7}}}, {"hop": "the vacancy moves", "saddles_on_the_way": 1, "film's_change": {"furthest_move": "O by 2.11 Å", "move_over_0.5_Å": "9 O, 2 Ga, 3 Zn and 1 In", "bonds_broken": "5 Ga–O and 2 Zn–O", "bonds_made": "3 In–O, 4 Ga–O and 4 Zn–O"}, "saddle": {"its_unstable_mode_moves_most": "O", "moving_O's_metals": "Ga at 1.86 Å (4 O), Zn at 1.95 Å (5 O), In at 2.56 Å (6 O)", "atoms_within_3.5_Å_of_the_moving_O_xyz": "O 0.00 0.00 0.00; Ga -1.23 -1.35 0.39; Zn 0.70 1.48 1.05; Ga -1.79 1.27 -1.04; In 1.61 -1.68 -1.07; O -2.26 -0.68 -1.19; O -0.20 -2.72 -0.31; O -0.49 0.96 2.62; O -0.51 2.04 -2.09; O -1.59 2.52 0.38; O 0.45 -0.89 -2.83; O 1.87 2.61 -0.41; O 0.31 -1.98 2.59; Ga -1.41 -1.29 -2.79; Ga -2.03 1.79 2.05; O -2.37 -1.70 1.83; Ga 2.81 1.40 -1.46", "imaginary_wavenumber_cm⁻¹": 136}, "end": {"metals_about_the_emptied_site": "Ga2Zn"}, "end_over_the_start_eV": {"r²SCAN": 0.35, "HSE06": 0.37, "DD-PBE0": 0.37, "HISS": 0.42, "HSE06, relaxed": 0.37}, "barrier_eV": {"r²SCAN": 1.15, "HSE06": 1.18, "DD-PBE0": 1.18, "HISS": 1.26, "HSE06, relaxed": 1.17}, "barrier's_range_across_methods": {"eV": 0.1, "percent_of_their_mean": 9}, "zero-point_change_eV": -0.02, "rates": {"100 °C": {"prefactor_THz": 30.0, "log10_of_the_rate_per_second": {"r²SCAN": -2.1, "HSE06": -2.4, "DD-PBE0": -2.5, "HISS": -3.5, "HSE06, relaxed": -2.4}, "range_in_decades": 1.4}, "250 °C": {"prefactor_THz": 31.0, "log10_of_the_rate_per_second": {"r²SCAN": 2.4, "HSE06": 2.1, "DD-PBE0": 2.1, "HISS": 1.4, "HSE06, relaxed": 2.2}, "range_in_decades": 1.0}, "400 °C": {"prefactor_THz": 31.0, "log10_of_the_rate_per_second": {"r²SCAN": 4.9, "HSE06": 4.7, "DD-PBE0": 4.6, "HISS": 4.1, "HSE06, relaxed": 4.7}, "range_in_decades": 0.8}}}]}, {"charge": "0", "start": {"vacant_O_site_in_the_perfect_film": {"its_metals_(and_how_many_O_each_has)": "Ga at 1.83 Å (4 O), Ga at 1.92 Å (4 O), Ga at 2.15 Å (5 O)", "Bader_charge_e": -1.33, "electron's_potential_energy_over_the_mean_at_O_eV": -0.16}, "trapped_electrons": {"of_the_highest_filled_level": "Ga with 3 O has 22% (and gains 0.76 e), Ga with 3 O has 15% (and gains 0.46 e)", "closest_of_those_metals": "Ga–Ga at 2.52 Å, against 3.07 in the perfect film"}}, "search": "14 relaxations at neighbouring places, 13 NEBs and 19 saddles", "ionising": "It can give electrons to the conduction band. In r²SCAN the lowest such way found has its top 1.16 eV over the start. That is only an upper bound, and has no rate, since the band lies well over its true edge at this k-point.", "hops": [{"hop": "the vacancy moves", "saddles_on_the_way": 1, "film's_change": {"furthest_move": "O by 2.32 Å", "move_over_0.5_Å": "3 O, 1 In and 1 Ga", "bonds_broken": "1 In–O and 3 Ga–O", "bonds_made": "1 In–O, 3 Ga–O and 2 Zn–O"}, "saddle": {"its_unstable_mode_moves_most": "O", "moving_O's_metals": "Ga at 1.92 Å (5 O), Ga at 2.06 Å (3 O), Ga at 2.19 Å (4 O), In at 2.30 Å (5 O)", "atoms_within_3.5_Å_of_the_moving_O_xyz": "O 0.00 0.00 0.00; Ga 1.74 0.19 0.78; Ga -0.12 0.71 -1.92; Ga -1.36 1.70 0.21; In -0.65 -2.04 0.84; O 2.39 -1.10 -0.41; O -2.62 0.35 0.46; O 1.16 1.14 2.32; O -1.11 -0.99 2.53; O -1.81 -0.08 -2.32; O 1.01 -0.55 -2.86; O 2.65 1.77 0.13; O -0.44 2.94 1.23; O -0.99 -3.10 -0.96; Ga 2.11 -1.85 -2.02; Ga 1.37 3.04 0.95", "imaginary_wavenumber_cm⁻¹": 91}, "end": {"trapped_electrons": {"of_the_highest_filled_level": "Ga with 3 O has 25% (and gains 0.75 e), Zn with 4 O has 18% (and gains 0.31 e)", "closest_of_those_metals": "Ga–Zn at 2.39 Å, against 3.54 in the perfect film"}, "metals_about_the_emptied_site": "Ga4"}, "end_over_the_start_eV": {"r²SCAN": -0.52, "HSE06": -0.58, "DD-PBE0": -0.6, "HISS": -0.66, "HSE06, relaxed": -0.59}, "barrier_eV": {"r²SCAN": 0.76, "HSE06": 0.83, "DD-PBE0": 0.87, "HISS": 0.97, "HSE06, relaxed": 0.82}, "barrier's_range_across_methods": {"eV": 0.21, "percent_of_their_mean": 24}, "zero-point_change_eV": -0.04, "rates": {"100 °C": {"prefactor_THz": 50.0, "log10_of_the_rate_per_second": {"r²SCAN": 3.4, "HSE06": 2.5, "DD-PBE0": 1.9, "HISS": 0.6, "HSE06, relaxed": 2.6}, "range_in_decades": 2.8}, "250 °C": {"prefactor_THz": 46.0, "log10_of_the_rate_per_second": {"r²SCAN": 6.3, "HSE06": 5.7, "DD-PBE0": 5.2, "HISS": 4.3, "HSE06, relaxed": 5.8}, "range_in_decades": 2.0}, "400 °C": {"prefactor_THz": 44.0, "log10_of_the_rate_per_second": {"r²SCAN": 7.9, "HSE06": 7.5, "DD-PBE0": 7.1, "HISS": 6.4, "HSE06, relaxed": 7.5}, "range_in_decades": 1.5}}}]}], "note_on_the_runs": "A run of rough relaxations has up to four, with the time of all and the steps of the longest.", "run_times": ["rough r²SCAN relaxations of a search, in our DFT code, 8 runs (173 atoms): 60 to 337 s each on 8 vCPUs (AMD EPYC).", "rough r²SCAN bands, with their saddles and descents, in our DFT code, 63 runs (173 atoms): 117 to 2,138 s each on 8 vCPUs (AMD EPYC, Intel Xeon).", "rough r²SCAN relaxations of a search, in our DFT code, 4 runs (173 atoms): 198 to 1,123 s each on 4 vCPUs (AMD EPYC, Intel Xeon).", "r²SCAN saddle search and single point, in our DFT code, 5 runs (173 atoms): 201 to 569 s each on 8 vCPUs (AMD EPYC, Intel Xeon).", "single points in HSE06, DD-PBE0, HISS, with the search for lower states, in our DFT code, 8 runs (173 atoms): 40 to 45 s each on one H100.", "HSE06 saddle search and single point, in our DFT code, 4 runs (173 atoms): 28 to 62 s each on one H100.", "r²SCAN relaxation and single point, in our DFT code, 4 runs (173 atoms): 166 to 264 s each on 8 vCPUs (AMD EPYC, Intel Xeon).", "HSE06 relaxation and single point, in our DFT code, 4 runs (173 atoms): 21 to 25 s each on one H100.", "the whole cell's rough r²SCAN force constants, by finite differences, in our DFT code, 6 runs (173 atoms): 186 to 210 s each on one H100."]}